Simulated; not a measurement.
{"series": "Defects on a site of O in β-Ga2O3, at the charge 0", "what_changes": "the guest", "about": "These values are gathered from the members' own records, and the series may have further members that aren't given here. A pair of members is compared in the methods that have both. The methods disagree on it if two put it in opposite orders, each by more than any stated margin, and it's otherwise too close to tell if one is within that margin. Signs are counted likewise. A percentage is null where the mean size is within the margin. Agreement between methods doesn't show that they're right.", "quantities": [{"quantity": "the relaxation volume, in Å³", "methods_and_checks": ["Plane-wave PAW DFT, from supercells' stresses, with each method on its own lattice. Against measurements, and as a share of their mean size, HSE06 missed the volumes of 12 dopants in Si, Ge, GaAs and diamond by 20% on average, the pressure shifts of 16 levels in Si, Ge, GaAs and InP by 19%, and the traceless dipoles of 6 defects in Si and diamond by 26%, with every clear sign right. Most of those levels' shifts are largely the band's own. No other host was checked, and so no oxide or nitride."], "members": [{"member": "C on a site of O", "HSE06": 5.8, "DD-r²SCAN": 5.7, "r²SCAN": 5.8}, {"member": "N on a site of O", "HSE06": 2.2, "DD-r²SCAN": 2.2, "r²SCAN": 2.1}, {"member": "S on a site of O", "HSE06": 11.1, "DD-r²SCAN": 11.1, "r²SCAN": 11.3}, {"member": "Se on a site of O", "HSE06": 15.3, "DD-r²SCAN": 15.1, "r²SCAN": 15.5}, {"member": "Te on a site of O", "HSE06": 23.5, "DD-r²SCAN": 23.2, "r²SCAN": 23.9}, {"member": "a vacancy of O", "HSE06": -2.4, "DD-r²SCAN": -2.6, "r²SCAN": -2.7}], "agreement": {"margin": 0.7, "all methods": {"on_each_member's_sign": {"agree": 6, "disagree": 0}, "on_each_pair's_order": {"agree": 15, "disagree": 0}}, "DD-r²SCAN against HSE06": {"on_each_member's_sign": {"agree": 6, "disagree": 0}, "on_each_pair's_order": {"agree": 15, "disagree": 0}, "mean_difference": -0.133, "mean_absolute_difference_as_percent_of_the_mean_size": 1.3, "mean_absolute_difference_in_changes_between_members_as_percent_of_their_mean_size": 1.3}, "r²SCAN against HSE06": {"on_each_member's_sign": {"agree": 6, "disagree": 0}, "on_each_pair's_order": {"agree": 15, "disagree": 0}, "mean_difference": 0.0667, "mean_absolute_difference_as_percent_of_the_mean_size": 2.0, "mean_absolute_difference_in_changes_between_members_as_percent_of_their_mean_size": 2.6}}}]}